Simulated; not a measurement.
{"formula": "Ra3IrO6", "space_group": "C2/m", "property": "orbital make-up of the electronic states", "method": {"name": "r²SCAN, with Löwdin's projections of the states", "program": "our DFT code", "known_error": "In our tests on 61 crystals, our DFT code and VASP agreed within 0.05 eV on a centre and 1 point on a share nine times in ten, but another choice of orbitals often changes a share by 10 to 60% of itself, and typically moves a centre by 0.1 eV, or by 0.3 for an early metal's d and 0.7 for a metal's p."}, "notes": ["Our DFT code projects the states on free atoms' orbitals, made orthogonal by Löwdin's method, and our own script averages over energy, so counts and shares are approximate.", "A shell's centre is the mean energy of the middle 80% of its filled states, over all its element's atoms, and its marks are the means around their 10% and 90% points. Its count includes its share of the bonds, so a formally empty shell has one too.", "What a shell has below the lowest energy that is counted, as in the 2s bands of N, O and F, is left out, so its count can be short.", "Energies are from the valence-band top, and states are counted down to −12 eV. A shell may have gaps between its marks, so its centre is a mean and needn't be a level. Weight in a distant band can pull a mark far out, and the centre too.", "The shares of the highest filled and the lowest empty state are means over any states that are degenerate with them. Those within 0.3 eV can differ, since a flatter band nearby can outweigh that state.", "The rest of the states lies in shells that aren't named, such as most elements' outer s, or in no orbital, as between the atoms. Most metals' empty p shells aren't projected on, so their neighbours' counts and shares take in part of that weight.", "The empty d shell of Ra is projected on for the shares, and not for the counts.", "The d shell of Ra is wide enough to take in part of the neighbours' states, so its weight in the filled states can be too high.", "These states are calculated without spin–orbit coupling, which would split Ir 5d.", "The remaining notes are on the crystal's structure and ground state.", "Nearly all the compounds of Ra from which the hull is built are copies of like elements' compounds, so a missing competing phase is likelier than usual.", "With spin–orbit coupling a gap in r²SCAN is usually too narrow, so it needn't be nearer the real one than the gap without.", "The magnetic orders were compared without spin–orbit coupling, which is strong on Ir, and can change which is lowest.", "r²SCAN can choose the wrong magnetic order, or give one to a crystal that really has none."], "caution": "The crystal's structure or ground state is in some doubt; see the notes after the results.", "values": {"filled_shells": {"Ir 5d": {"electrons_per_atom": 6.0, "centre_eV": -4.8, "lower_mark_eV": -5.9, "upper_mark_eV": -0.3}, "O 2p": {"electrons_per_atom": 5.1, "centre_eV": -2.41, "lower_mark_eV": -5.7, "upper_mark_eV": -0.8}}, "shares_within_0.3_eV_of_the_valence_band_top_percent": {"O 2p": 55, "Ir 5d": 35, "Ra 6d": 6, "the rest": 4}, "shares_within_0.3_eV_of_the_conduction_band_bottom_percent": {"Ir 5d": 50, "O 2p": 37, "Ra 6d": 9, "the rest": 4}, "shares_of_the_highest_filled_state_percent": {"O 2p": 61, "Ir 5d": 32, "Ra 6d": 3, "the rest": 4}, "shares_of_the_lowest_empty_state_percent": {"Ir 5d": 51, "O 2p": 29, "Ra 6d": 15, "the rest": 4}}, "structure": {"cell": {"a": 10.723, "b": 6.188, "c": 6.48, "beta": 123.48}, "sites": [["Ra", "2a", 0, 0, 0], ["Ra", "4i", 0.2408, 0, 0.7281], ["Ir", "2d", 0, 0.5, 0.5], ["O", "4i", 0.2947, 0, 0.2165], ["O", "8j", 0.0492, 0.2787, 0.3439]], "relaxed_in": "r²SCAN", "starting_structure": "a guess, made by putting other elements into another crystal's structure, with its cell estimated from like compounds, by learned potentials and a fit to DFT's volumes"}, "ground_state": {"method": "r²SCAN", "program": "our DFT code", "energy_above_hull_meV_per_atom": 0, "magnetic_order": "antiferromagnetic"}, "notes_on_the_results": {"notes": ["The remaining notes are on the crystal's structure and ground state.", "Without a U, the gap in r²SCAN of a compound with moments on an open d shell can be several times too narrow."]}, "run_times": {"this_property": ["Our DFT code, r²SCAN single point with density of states, 2 runs (20 atoms, 100 k-points, 567-point k-mesh for the density of states, spin-polarised): 2.5 to 3.2 min each on 16 vCPUs (Intel Xeon).", "Of these, the runs added for the analysis of the shells (methods run: r²SCAN) used 52 vCPU-minutes.", "Of these, the runs added for the analysis of the band edges (methods run: r²SCAN) used 41 vCPU-minutes.", "A calculation may also rest on runs that weren't added for it."]}}